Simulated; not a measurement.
{"series": "Adsorption of the hydrides of group 16 on Ru(0001), with a quarter layer of O in hcp hollows (2×2), beyond DFT", "what_changes": "the element", "about": "These values are gathered from the members' own records, and the series may have further members that aren't given here. A pair of members is compared in the methods that have both. The methods disagree on it if two put it in opposite orders, each by more than any stated margin, and it's otherwise too close to tell if one is within that margin. Signs are counted likewise. A percentage is null where the mean size is within the margin. Agreement between methods doesn't show that they're right.", "quantities": [{"quantity": "adsorption energy, in eV", "methods_and_checks": ["Plane-wave PAW DFT, with one adsorbate in a periodic slab's cell. A learned potential proposed the poses, r²SCAN+rVV10 relaxed the best, and the other functionals took its lowest structure, which they relaxed again on metals and left as it was elsewhere, so another form may be lower in them. Each value is for the lowest structure found in which the adsorbate stays whole, counted from the clean slab and the free adsorbate, and is negative for binding. A member that reacted in every start, or in effect in its lowest structure, is missing. Reactions weren't searched for and no barrier was calculated, so a member with no remark on a lower product may be only metastable too. Members can also differ in their cell, as each one's coverage shows, and unlike surfaces in their slab's thickness and in how fully they're ended. The methods beyond DFT are single points on r²SCAN+rVV10's structures. The RPA takes the whole slab and PBEsol's orbitals, and rSE adds renormalised single excitations. A CCSD(T)-corrected value is RPA+rSE's on the slab, or failing that r²SCAN+rVV10's, plus CCSD(T)'s difference from it on a capped cluster."], "members": [{"member": "H2O", "note": "1.0 per nm²; O bonded to the surface's Ru at 2.24 Å; in r²SCAN+rVV10 its class is unchecked against measurements; in RPA its class is unchecked against measurements", "RPA": -0.77, "r²SCAN+rVV10": -1.01, "rev-vdW-DF2": -0.85, "vdW-DF2": -0.66, "RPBE": -0.38}, {"member": "H2S", "note": "1.0 per nm²; S bonded to the surface's Ru at 2.39 Å; in r²SCAN+rVV10 its class is unchecked against measurements; in RPA its class is unchecked against measurements", "RPA": -1.16, "r²SCAN+rVV10": -1.41, "rev-vdW-DF2": -1.29, "vdW-DF2": -0.88, "RPBE": -0.63}], "agreement": {"margin": 0.05, "all methods": {"on_each_member's_sign": {"agree": 2, "disagree": 0}, "on_each_pair's_order": {"agree": 1, "disagree": 0}}, "r²SCAN+rVV10 against RPA": {"on_each_member's_sign": {"agree": 2, "disagree": 0}, "on_each_pair's_order": {"agree": 1, "disagree": 0}, "mean_difference": -0.245, "mean_absolute_difference_as_percent_of_the_mean_size": 25.4, "mean_absolute_difference_in_changes_between_members_as_percent_of_their_mean_size": 2.6}, "rev-vdW-DF2 against RPA": {"on_each_member's_sign": {"agree": 2, "disagree": 0}, "on_each_pair's_order": {"agree": 1, "disagree": 0}, "mean_difference": -0.105, "mean_absolute_difference_as_percent_of_the_mean_size": 10.9, "mean_absolute_difference_in_changes_between_members_as_percent_of_their_mean_size": 12.8}, "vdW-DF2 against RPA": {"on_each_member's_sign": {"agree": 2, "disagree": 0}, "on_each_pair's_order": {"agree": 1, "disagree": 0}, "mean_difference": 0.195, "mean_absolute_difference_as_percent_of_the_mean_size": 20.2, "mean_absolute_difference_in_changes_between_members_as_percent_of_their_mean_size": 43.6}, "RPBE against RPA": {"on_each_member's_sign": {"agree": 2, "disagree": 0}, "on_each_pair's_order": {"agree": 1, "disagree": 0}, "mean_difference": 0.46, "mean_absolute_difference_as_percent_of_the_mean_size": 47.7, "mean_absolute_difference_in_changes_between_members_as_percent_of_their_mean_size": 35.9}}}]}